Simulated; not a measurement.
{"series": "The size of an interstitial H in crystals with a gap, at the charge +1", "what_changes": "the host", "about": "These values are gathered from the members' own records, and the series may have further members that aren't given here. A pair of members is compared in the methods that have both. The methods disagree on it if two put it in opposite orders, each by more than any stated margin, and it's otherwise too close to tell if one is within that margin. Signs are counted likewise. A percentage is null where the mean size is within the margin. Agreement between methods doesn't show that they're right.", "quantities": [{"quantity": "the relaxation volume with the Fermi level tied to the conduction band's edge, in Å³", "methods_and_checks": ["Plane-wave PAW DFT, from supercells' stresses, with each method on its own lattice. Against measurements, and as a share of their mean size, HSE06 missed the volumes of 12 dopants in Si, Ge, GaAs and diamond by 20% on average, the pressure shifts of 16 levels in Si, Ge, GaAs and InP by 19%, and the traceless dipoles of 6 defects in Si and diamond by 26%, with every clear sign right. Most of those levels' shifts are largely the band's own. No other host was checked, and so no oxide or nitride."], "members": [{"member": "3C-SiC", "HSE06": 1.4, "DD-r²SCAN": 1.6, "r²SCAN": 1.6}, {"member": "4H-SiC", "HSE06": 2.3, "DD-r²SCAN": 2.4, "r²SCAN": 2.5}, {"member": "In0.5Ga0.5As ordered in (001) planes", "HSE06": 31.7, "DD-r²SCAN": 30.5, "r²SCAN": 30.2}, {"member": "SiGe ordered as zinc blende", "HSE06": 8.0, "DD-r²SCAN": 8.1, "r²SCAN": 8.1}, {"member": "anatase TiO2", "HSE06": 2.6, "DD-r²SCAN": 2.5, "r²SCAN": 2.3}, {"member": "bixbyite In2O3", "HSE06": 9.6, "DD-r²SCAN": 9.2, "r²SCAN": 9.2}, {"member": "bixbyite Sc2O3", "HSE06": 3.9, "DD-r²SCAN": 3.7, "r²SCAN": 3.9}, {"member": "bixbyite Y2O3", "HSE06": 7.3, "DD-r²SCAN": 7.1, "r²SCAN": 7.0}, {"member": "crystalline InGaZnO4 with Ga and Zn ordered", "HSE06": 9.8, "DD-r²SCAN": 9.3, "r²SCAN": 9.3}, {"member": "cuprite Cu2O", "HSE06": 13.7, "DD-r²SCAN": 7.9, "HSEsol": 9.9}, {"member": "diamond", "HSE06": 4.3, "DD-r²SCAN": 4.6, "HSEsol": 4.0}, {"member": "fluorite-type CaF2", "HSE06": 19.1, "DD-r²SCAN": 17.6, "r²SCAN": 17.2}, {"member": "germanium", "note": "This volume may depend on the supercell."}, {"member": "hexagonal La2O3", "HSE06": 6.8, "DD-r²SCAN": 6.0, "r²SCAN": 6.2}, {"member": "monoclinic HfO2", "HSE06": 0.8, "DD-r²SCAN": 0.8, "r²SCAN": 0.8}, {"member": "monoclinic ZrO2", "HSE06": 0.3, "DD-r²SCAN": -0.5, "r²SCAN": -0.5}, {"member": "orthorhombic Si2N2O", "HSE06": 6.0, "DD-r²SCAN": 6.5, "r²SCAN": 6.6}, {"member": "polar Hf0.5Zr0.5O2 with its cations ordered", "HSE06": 3.6, "DD-r²SCAN": 3.8, "r²SCAN": 3.8}, {"member": "polar orthorhombic HfO2", "HSE06": 3.2, "DD-r²SCAN": 3.4, "r²SCAN": 3.5}, {"member": "quartz-type GeO2", "HSE06": 7.6, "DD-r²SCAN": 7.0, "r²SCAN": 5.5}, {"member": "rhombohedral LaAlO3", "HSE06": 2.7, "DD-r²SCAN": 2.6, "r²SCAN": 3.2}, {"member": "rock-salt MgO", "HSE06": 15.1, "DD-r²SCAN": 14.8, "r²SCAN": 14.7}, {"member": "rutile GeO2", "HSE06": 11.6, "DD-r²SCAN": 11.2, "r²SCAN": 11.3}, {"member": "rutile SnO2", "HSE06": 10.9, "DD-r²SCAN": 10.6, "r²SCAN": 10.6}, {"member": "silicon", "HSE06": 6.5, "DD-r²SCAN": 6.5, "r²SCAN": 6.5}, {"member": "wurtzite AlN", "HSE06": 12.4, "DD-r²SCAN": 12.3, "r²SCAN": 12.3}, {"member": "wurtzite BeO", "HSE06": 12.6, "DD-r²SCAN": 12.6, "r²SCAN": 12.5}, {"member": "wurtzite GaN", "HSE06": 13.1, "DD-r²SCAN": 12.8, "r²SCAN": 12.8}, {"member": "wurtzite ZnO", "HSE06": 11.9, "DD-r²SCAN": 11.3, "r²SCAN": 11.1}, {"member": "zinc-blende AlAs", "HSE06": 7.3, "DD-r²SCAN": 7.5, "r²SCAN": 7.5}, {"member": "zinc-blende BAs", "HSE06": 6.5, "DD-r²SCAN": 6.9, "r²SCAN": 7.2}, {"member": "zinc-blende BN", "HSE06": 4.5, "DD-r²SCAN": 4.6, "r²SCAN": 4.8}, {"member": "zinc-blende CdTe", "HSE06": 36.2, "DD-r²SCAN": 34.7, "r²SCAN": 34.0}, {"member": "zinc-blende GaAs", "HSE06": 32.0, "DD-r²SCAN": 31.1, "r²SCAN": 30.8}, {"member": "zinc-blende GaP", "HSE06": 8.6, "DD-r²SCAN": 8.6, "r²SCAN": 8.6}, {"member": "zinc-blende GaSb", "HSE06": 40.5, "DD-r²SCAN": 38.9, "r²SCAN": 38.5}, {"member": "zinc-blende InP", "HSE06": 28.4, "DD-r²SCAN": 27.9, "r²SCAN": 27.8}, {"member": "zinc-blende ZnS", "HSE06": 24.4, "DD-r²SCAN": 23.6, "r²SCAN": 23.2}, {"member": "zinc-blende ZnSe", "HSE06": 27.5, "DD-r²SCAN": 26.5, "r²SCAN": 25.8}, {"member": "zinc-blende ZnTe", "HSE06": 36.6, "DD-r²SCAN": 35.2, "r²SCAN": 34.3}, {"member": "zircon-type HfSiO4", "HSE06": 5.8, "DD-r²SCAN": 5.7, "r²SCAN": 5.8}, {"member": "zircon-type ZrSiO4", "HSE06": 6.3, "DD-r²SCAN": 6.2, "r²SCAN": 6.3}, {"member": "α-Al2O3", "HSE06": 11.3, "DD-r²SCAN": 11.0, "r²SCAN": 11.2}, {"member": "α-quartz", "note": "This volume may depend on the supercell. The stress and the energies under pressure disagree on this volume."}, {"member": "β-Ga2O3", "HSE06": 10.3, "DD-r²SCAN": 9.9, "r²SCAN": 9.9}, {"member": "β-Si3N4", "HSE06": 4.3, "DD-r²SCAN": 4.2, "r²SCAN": 4.4}, {"member": "θ-Al2O3", "HSE06": 9.8, "DD-r²SCAN": 9.7, "r²SCAN": 9.7}]}]}